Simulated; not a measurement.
{"material": "Fm-3m Na₂O(111) on Fm-3m SrTe(100)", "family": "junctions of semiconductors and insulators", "design": {"substrate": "SrTe", "film": "Na2O", "fit": 1}, "method": "One abrupt interface between two stoichiometric slabs in vacuum, at 0 K, with the film strained to the substrate. Indices are on the axes of each space group's standard setting. Each crystal was relaxed beforehand in r²SCAN+rVV10 in VASP. The learned potential PET-MAD ranked its faces and endings, and with D3 chose the arrangement, and but for magnetic metals and some other magnets set the film's thinning and inner displacements and each slab's far face, which DFT holds as they are. r²SCAN+rVV10 in our DFT code (PAW, 480 eV, dipole correction) relaxed up to 6 Å on each side of the interface, and the same atoms of each slab alone, for up to three pairs of endings. The values are those of the pair with the highest work of separation less the cost of its two cuts, which is the potential's less what the bare slabs gain in DFT. Band edges are those of the unstrained bulk crystals in HSE06, plus any spin–orbit shift from r²SCAN in VASP, lined up by the atoms' potentials in each slab's middle, and followed to the interface along any field there.", "check_against_measurements": {"summary": "The valence offsets were compared with published measurements on 103 pairs, whatever face was measured, and the conduction offsets on 40, many of them derived from measured gaps. They were 0.91 and 0.93 eV off (root mean square). Half of the valence offsets were within 0.38 eV, but 19 missed by over 1 eV, and the worst by 3.9 eV. Sorted afterwards, those with a face that is said to be made neutral by a partly filled plane, or with a warning of a field, did no better than predicting no change, and those with a gap of over 6 eV were about 1.2 eV off. The work and the dipole are unchecked. About a fifth of the library was added after this comparison: most of its magnets, ordered alloys and semimetals, every crystal of over 24 atoms, and those with Pr, Nd or a noble gas.", "properties": {"valence offset": {"bar": "missed, with a mean error in a change of 0.92 eV, against a bar of 0.35 and 1.76 for predicting no change", "least_change_taken_as_resolved": "0.95 eV"}, "conduction offset": {"bar": "missed, with a mean error in a change of 0.70 eV, against a bar of 0.35 and 1.42 for predicting no change", "least_change_taken_as_resolved": "0.95 eV"}}}, "known_limit": "Our DFT code often warns that a k-mesh, which is shifted off Γ, lacks the crystal's symmetry. For 107 bulk crystals with that warning, the HSE06 gaps were within 0.1 eV of VASP's. Its effect on the slabs is untested.", "warnings": ["Nothing tests how far the two crystals would react in time, or whether this interface could be grown. Other faces, endings or oxygen contents can give very different values."], "substrate": {"formula": "SrTe", "space_group": "Fm-3m", "lattice_lengths_A": [6.679, 6.679, 6.679], "face": "(100)", "cells_in_the_ending": 1, "outer_planes_before_relaxing": "SrTe, SrTe at 3.3 Å", "on_the_relaxed_bare_face": "each element's outermost atom lies at a depth of 0.0 Å for Te and 0.1 Å for Sr", "hse06_gap_eV": 2.2, "r2scan_rvv10_gap_without_spin_orbit_coupling_eV": 2.1, "spin_orbit_coupling_included": true, "bare_ionisation_energy_eV": 4.61, "bare_electron_affinity_eV": 2.42}, "film": {"formula": "Na2O", "space_group": "Fm-3m", "lattice_lengths_A": [5.461, 5.461, 5.461], "face": "(111)", "cells_in_the_ending": 1, "outer_planes_before_relaxing": "Na, O at 0.8 Å, Na at 1.6 Å", "on_the_relaxed_bare_face": "each element's outermost atom lies at a depth of 0.0 Å for Na and 0.8 Å for O", "note": "The lattice lengths are the unstrained crystal's, and the bare levels the strained film's.", "hse06_gap_eV": 3.59, "r2scan_rvv10_gap_without_spin_orbit_coupling_eV": 2.64, "spin_orbit_coupling_included": false, "bare_ionisation_energy_eV": 4.1, "bare_electron_affinity_eV": 0.51}, "fit": "5 cells of Na₂O(111) on 3 of SrTe(100), with [1-21] along [001], in 66.9 Å² and 126 atoms; the film is strained by +3.8% and −0.1% in the plane and −1.1% along its normal", "values": {"valence_offset_eV": -1.47, "conduction_offset_eV": -0.07, "work_of_separation_J_per_m2": 0.4, "shortest_distance_across_A": 2.58, "interface_dipole_eV": -1.98, "alignment": "between types I and II, as the two conduction edges are nearly level"}, "standard_errors": {}, "definitions": {"valence_offset_eV": "The film's valence edge less the substrate's.", "conduction_offset_eV": "The film's conduction edge less the substrate's.", "work_of_separation_J_per_m2": "The energy to part the interface into two relaxed slabs, with the film still strained.", "shortest_distance_across_A": "The shortest distance between an atom of the substrate and one of the film.", "interface_dipole_eV": "How far joining raises the film's levels against the substrate's, from where a common vacuum level puts them."}, "search": ["the learned potential PET-MAD, with D3's dispersion, relaxed 32 placings, and has a work of separation of 0.53 J/m² for this one", "SrTe ends, before relaxing and in one cell of its face, in SrTe, SrTe at 3.3 Å", "Na₂O ends, before relaxing and in one cell of its face, in Na, O at 0.8 Å, Na at 1.6 Å"], "other_endings": [], "bonding": "shortest distance across 2.58 Å (O–Sr, the film's atom first); contacts within 1.17 times their covalent radii and 0.7 Å of both atoms' shortest: O–Sr 3.0 per nm² at 2.58 Å, Na–Te 7.5 per nm² at 2.98–3.31 Å, Na–Sr 10.5 per nm² at 3.23–3.86 Å", "structure": {"cell_A": [[4.723, 4.723, 0.0], [-9.446, 4.723, 0.0], [0.0, 0.0, 50.4]], "symbols": "Sr Te Sr Te Sr Te Sr Te Sr Te Sr Te Sr Te Sr Te Sr Te Sr Te Sr Te Sr Te Sr Te Sr Te Sr Te Sr Te Sr Te Sr Te Na O Na Na O Na Na O Na Na O Na Na O Na Na O Na Na O Na Na O Na Na O Na Na O Na Na O Na Na O Na Na O Na Na O Na Na O Na Na O Na Na O Na Na O Na Na O Na Na O Na Na O Na Na O Na Na O Na Na O Na Na O Na Na O Na Na O Na Na O Na Na O Na Na O Na", "substrate_atoms": 36, "positions_from_the_learned_potential_A": [[-2.36, 7.09, 7.06], [-4.72, 4.73, 6.93], [-4.72, 4.73, 10.28], [-2.36, 7.09, 10.32], [-2.36, 7.08, 13.63], [-4.72, 4.72, 13.63], [-4.72, 4.72, 16.97], [-2.36, 7.08, 16.97], [-2.33, 7.04, 20.29], [-4.74, 4.73, 20.35], [-4.6, 4.6, 23.99], [-2.46, 7.12, 23.58], [-7.08, 7.09, 7.06], [-9.44, 4.73, 6.93], [-9.44, 4.73, 10.28], [2.36, 2.37, 10.32], [2.36, 2.36, 13.63], [-9.45, 4.72, 13.63], [0.0, 0.0, 16.97], [2.36, 2.36, 16.97], [-7.08, 7.09, 20.31], [-9.44, 4.72, 20.18], [-9.43, 4.73, 23.29], [-7.07, 7.09, 23.69], [-2.36, 2.36, 7.06], [0.0, 4.73, 6.93], [0.01, 4.73, 10.28], [-2.36, 2.37, 10.32], [-2.36, 2.36, 13.63], [0.0, 4.72, 13.63], [0.0, 4.72, 16.97], [-2.36, 2.36, 16.97], [-2.41, 2.4, 20.28], [0.01, 4.7, 20.35], [-0.11, 4.84, 23.99], [-2.32, 2.27, 23.57], [-3.29, 8.04, 43.47], [-8.63, 5.53, 42.66], [-6.43, 4.9, 41.87], [-8.62, 5.54, 40.3], [-6.41, 4.91, 39.54], [-3.26, 8.06, 38.77], [-6.41, 4.92, 37.2], [-3.26, 8.07, 36.42], [-8.61, 5.54, 35.65], [-3.26, 8.07, 34.08], [-8.61, 5.55, 33.3], [-6.41, 4.91, 32.53], [-8.59, 5.57, 30.99], [-6.33, 4.91, 30.2], [-3.19, 8.1, 29.47], [-6.33, 5.04, 27.83], [-3.25, 8.19, 27.21], [-8.42, 5.72, 26.41], [-1.4, 1.42, 43.47], [-2.02, 3.64, 42.66], [0.18, 3.01, 41.87], [-2.01, 3.65, 40.3], [0.2, 3.02, 39.54], [-1.37, 1.45, 38.77], [0.21, 3.03, 37.2], [-1.37, 1.45, 36.42], [-2.0, 3.65, 35.65], [-1.37, 1.46, 34.08], [-2.0, 3.66, 33.3], [0.2, 3.02, 32.53], [-1.99, 3.67, 30.97], [0.2, 3.11, 30.19], [-1.34, 1.52, 29.46], [0.34, 3.1, 27.82], [-1.24, 1.46, 27.2], [-1.97, 3.5, 26.28], [-7.07, 7.09, 43.47], [1.76, 4.59, 42.66], [-5.48, 8.68, 41.87], [1.77, 4.6, 40.3], [-5.47, 8.69, 39.54], [-7.04, 7.12, 38.77], [-5.46, 8.7, 37.2], [-7.04, 7.12, 36.42], [1.78, 4.6, 35.65], [-7.04, 7.12, 34.08], [1.78, 4.6, 33.3], [-5.47, 8.69, 32.53], [1.79, 4.64, 30.97], [-5.42, 8.74, 30.29], [-6.99, 7.16, 29.54], [-5.36, 8.8, 28.04], [-6.92, 7.23, 27.32], [2.22, 4.5, 26.18], [-4.24, 4.26, 43.47], [-4.85, 6.48, 42.66], [-2.65, 5.84, 41.87], [-4.84, 6.49, 40.3], [-2.63, 5.86, 39.54], [-4.21, 4.28, 38.77], [-2.63, 5.87, 37.2], [-4.2, 4.29, 36.42], [-4.84, 6.49, 35.65], [-4.2, 4.29, 34.08], [-4.83, 6.49, 33.3], [-2.63, 5.86, 32.53], [-4.79, 6.51, 30.97], [-2.63, 5.83, 30.09], [-4.2, 4.24, 29.44], [-2.91, 5.93, 27.68], [-4.33, 4.45, 26.48], [-4.93, 6.94, 26.17], [-0.46, 5.2, 43.47], [-1.08, 7.42, 42.66], [-3.59, 2.06, 41.87], [-1.06, 7.43, 40.3], [-3.58, 2.08, 39.54], [-0.43, 5.23, 38.77], [-3.57, 2.09, 37.2], [-0.43, 5.23, 36.42], [-1.06, 7.43, 35.65], [-0.42, 5.24, 34.08], [-1.06, 7.44, 33.3], [-3.58, 2.08, 32.53], [-1.04, 7.43, 30.97], [-3.61, 2.09, 30.09], [-0.47, 5.24, 29.42], [-3.51, 1.84, 27.66], [-0.25, 5.11, 26.47], [-1.22, 7.45, 26.29]], "relaxed_positions_A": [[-2.36, 7.09, 7.06], [-4.72, 4.73, 6.93], [-4.72, 4.73, 10.28], [-2.36, 7.09, 10.32], [-2.36, 7.08, 13.63], [-4.72, 4.72, 13.63], [-4.72, 4.72, 16.97], [-2.36, 7.08, 16.97], [-2.33, 7.04, 20.28], [-4.74, 4.73, 20.38], [-4.6, 4.61, 23.98], [-2.46, 7.12, 23.59], [-7.08, 7.09, 7.06], [-9.44, 4.73, 6.93], [-9.44, 4.73, 10.28], [2.36, 2.37, 10.32], [2.36, 2.36, 13.63], [-9.45, 4.72, 13.63], [0.0, 0.0, 16.97], [2.36, 2.36, 16.97], [-7.08, 7.08, 20.29], [-9.45, 4.72, 20.17], [-9.44, 4.73, 23.27], [-7.08, 7.09, 23.72], [-2.36, 2.36, 7.06], [0.0, 4.73, 6.93], [0.01, 4.73, 10.28], [-2.36, 2.37, 10.32], [-2.36, 2.36, 13.63], [0.0, 4.72, 13.63], [0.0, 4.72, 16.97], [-2.36, 2.36, 16.97], [-2.41, 2.39, 20.28], [0.01, 4.7, 20.38], [-0.11, 4.84, 23.98], [-2.32, 2.26, 23.59], [-3.29, 8.04, 43.53], [-8.63, 5.54, 42.73], [-6.42, 4.91, 41.94], [-8.61, 5.55, 40.37], [-6.4, 4.92, 39.61], [-3.26, 8.07, 38.84], [-6.4, 4.93, 37.27], [-3.25, 8.07, 36.49], [-8.61, 5.55, 35.72], [-3.25, 8.08, 34.15], [-8.61, 5.56, 33.37], [-6.4, 4.92, 32.6], [-8.59, 5.57, 31.02], [-6.32, 4.91, 30.27], [-3.18, 8.09, 29.5], [-6.32, 5.05, 27.84], [-3.24, 8.19, 27.26], [-8.43, 5.73, 26.42], [-1.4, 1.43, 43.53], [-2.01, 3.65, 42.73], [0.19, 3.02, 41.94], [-2.0, 3.66, 40.37], [0.21, 3.03, 39.61], [-1.37, 1.46, 38.84], [0.21, 3.04, 37.27], [-1.36, 1.46, 36.49], [-2.0, 3.66, 35.72], [-1.36, 1.46, 34.15], [-1.99, 3.67, 33.37], [0.21, 3.03, 32.6], [-1.99, 3.68, 31.01], [0.2, 3.11, 30.27], [-1.35, 1.54, 29.49], [0.34, 3.11, 27.84], [-1.25, 1.47, 27.25], [-1.96, 3.49, 26.28], [-7.06, 7.1, 43.53], [1.76, 4.59, 42.73], [-5.48, 8.68, 41.94], [1.78, 4.61, 40.37], [-5.46, 8.7, 39.61], [-7.03, 7.13, 38.84], [-5.45, 8.71, 37.27], [-7.03, 7.13, 36.49], [1.78, 4.61, 35.72], [-7.03, 7.13, 34.15], [1.78, 4.61, 33.37], [-5.46, 8.7, 32.6], [1.79, 4.65, 31.0], [-5.42, 8.74, 30.35], [-7.0, 7.16, 29.57], [-5.35, 8.81, 28.08], [-6.91, 7.25, 27.37], [2.22, 4.52, 26.19], [-4.23, 4.27, 43.53], [-4.85, 6.48, 42.73], [-2.64, 5.85, 41.94], [-4.83, 6.5, 40.37], [-2.63, 5.86, 39.61], [-4.2, 4.29, 38.84], [-2.62, 5.87, 37.27], [-4.2, 4.3, 36.49], [-4.83, 6.5, 35.72], [-4.2, 4.3, 34.15], [-4.83, 6.5, 33.37], [-2.63, 5.87, 32.6], [-4.79, 6.51, 31.0], [-2.61, 5.83, 30.15], [-4.2, 4.25, 29.43], [-2.84, 5.91, 27.66], [-4.31, 4.43, 26.54], [-4.92, 6.94, 26.19], [-0.45, 5.21, 43.53], [-1.07, 7.43, 42.73], [-3.59, 2.07, 41.94], [-1.06, 7.44, 40.37], [-3.57, 2.09, 39.61], [-0.42, 5.24, 38.84], [-3.57, 2.09, 37.27], [-0.42, 5.24, 36.49], [-1.05, 7.44, 35.72], [-0.42, 5.24, 34.15], [-1.05, 7.44, 33.37], [-3.57, 2.09, 32.6], [-1.03, 7.44, 31.01], [-3.61, 2.1, 30.15], [-0.46, 5.24, 29.42], [-3.53, 1.88, 27.65], [-0.28, 5.13, 26.54], [-1.22, 7.47, 26.28]], "largest_force_eV_per_A": 0.06}, "run_times": ["structure search with the learned potential PET-MAD and D3 (126 atoms): 249 s on 16 vCPUs (AMD EPYC).", "r²SCAN+rVV10 potentials and edges of a bulk crystal in our DFT code, 2 runs (2 to 3 atoms): 7 to 9 s each on 16 vCPUs (AMD EPYC).", "HSE06 band edges of a bulk crystal in our DFT code, 2 runs (2 to 3 atoms): 6 to 7 s each on 16 vCPUs (AMD EPYC, Intel Xeon).", "r²SCAN+rVV10 relaxation of a slab in our DFT code, 3 runs (36 to 126 atoms): 43 to 625 s each on 16 vCPUs (AMD EPYC, Intel Xeon).", "r²SCAN+rVV10 single point of a slab in our DFT code, 3 runs (36 to 126 atoms): 22 to 200 s each on 16 vCPUs (AMD EPYC, Intel Xeon)."]}